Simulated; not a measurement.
{"material": "P2/c YTaO₄(001) on R-3m Bi₂Te₃(0001)", "family": "junctions of semiconductors and insulators", "design": {"substrate": "Bi2Te3", "film": "YTaO4", "fit": 1}, "method": "One abrupt interface between two stoichiometric slabs in vacuum, at 0 K, with the film strained to the substrate. Indices are on the axes of each space group's standard setting. Each crystal was relaxed beforehand in r²SCAN+rVV10 in VASP. The learned potential PET-MAD ranked its faces and endings, and with D3 chose the arrangement, and but for magnetic metals and some other magnets set the film's thinning and inner displacements and each slab's far face, which DFT holds as they are. r²SCAN+rVV10 in our DFT code (PAW, 480 eV, dipole correction) relaxed up to 6 Å on each side of the interface, and the same atoms of each slab alone, for up to three pairs of endings. The values are those of the pair with the highest work of separation less the cost of its two cuts, which is the potential's less what the bare slabs gain in DFT. Band edges are those of the unstrained bulk crystals in HSE06, plus any spin–orbit shift, lined up by the atoms' potentials in each slab's middle, and followed to the interface along any field there. The spin–orbit shifts of Bi₂Te₃ are HSE06's own, on that build. They're how far the whole zone's edges move, against the mean potential, when the coupling is turned on. The spin–orbit shifts of YTaO₄ are from r²SCAN in VASP.", "check_against_measurements": {"summary": "The valence offsets were compared with published measurements on 103 pairs, whatever face was measured, and the conduction offsets on 40, many of them derived from measured gaps. They were 0.91 and 0.93 eV off (root mean square). Half of the valence offsets were within 0.38 eV, but 19 missed by over 1 eV, and the worst by 3.9 eV. Sorted afterwards, those with a face that is said to be made neutral by a partly filled plane, or with a warning of a field, did no better than predicting no change, and those with a gap of over 6 eV were about 1.2 eV off. The work and the dipole are unchecked. About a fifth of the library was added after this comparison: most of its magnets, ordered alloys and semimetals, every crystal of over 24 atoms, and those with Pr, Nd or a noble gas.", "properties": {"valence offset": {"bar": "missed, with a mean error in a change of 0.92 eV, against a bar of 0.35 and 1.76 for predicting no change", "least_change_taken_as_resolved": "0.95 eV"}, "conduction offset": {"bar": "missed, with a mean error in a change of 0.70 eV, against a bar of 0.35 and 1.42 for predicting no change", "least_change_taken_as_resolved": "0.95 eV"}}}, "known_limit": "Our DFT code often warns that a k-mesh, which is shifted off Γ, lacks the crystal's symmetry. For 107 bulk crystals with that warning, the HSE06 gaps were within 0.1 eV of VASP's. Its effect on the slabs is untested.", "warnings": ["Nothing tests how far the two crystals would react in time, or whether this interface could be grown. Other faces, endings or oxygen contents can give very different values."], "caution": "Some of these results are doubtful; see the notes after them.", "substrate": {"formula": "Bi2Te3", "space_group": "R-3m", "lattice_lengths_A": [4.393, 4.393, 31.582], "face": "(0001)", "cells_in_the_ending": 1, "outer_planes_before_relaxing": "Te, Bi at 1.7 Å", "on_the_relaxed_bare_face": "each element's outermost atom lies at a depth of 0.0 Å for Te and 1.7 Å for Bi", "hse06_gap_eV": 0.08, "r2scan_rvv10_gap_without_spin_orbit_coupling_eV": 0.72, "spin_orbit_coupling_included": true, "bare_ionisation_energy_eV": 5.3, "bare_electron_affinity_eV": 5.21}, "film": {"formula": "YTaO4", "space_group": "P2/c", "lattice_lengths_A": [5.108, 5.432, 5.293], "face": "(001)", "cells_in_the_ending": 1, "outer_planes_before_relaxing": "O, O at 0.5 Å, YTa at 1.3 Å, O at 2.1 Å (the cut goes through a plane of O₂, and leaves it partly filled, with O)", "on_the_relaxed_bare_face": "each element's outermost atom lies at a depth of 0.0 Å for O, 1.0 Å for Y and 1.1 Å for Ta", "note": "The lattice lengths are the unstrained crystal's, and the bare levels the strained film's.", "hse06_gap_eV": 5.63, "r2scan_rvv10_gap_without_spin_orbit_coupling_eV": 4.56, "spin_orbit_coupling_included": true, "bare_ionisation_energy_eV": 8.65, "bare_electron_affinity_eV": 3.02}, "fit": "3 cells of YTaO₄(001) on 5 of Bi₂Te₃(0001), with [110] along [10-10], in 83.6 Å² and 201 atoms; the film is strained by +3.9% and −3.4% in the plane and −0.2% along its normal", "values": {"valence_offset_eV": -3.05, "conduction_offset_eV": 2.49, "work_of_separation_J_per_m2": 0.32, "shortest_distance_across_A": 3.16, "interface_dipole_eV": 0.3, "alignment": "straddling (type I), with the lower conduction edge in Bi₂Te₃ and the higher valence edge in Bi₂Te₃"}, "standard_errors": {}, "definitions": {"valence_offset_eV": "The film's valence edge less the substrate's.", "conduction_offset_eV": "The film's conduction edge less the substrate's.", "work_of_separation_J_per_m2": "The energy to part the interface into two relaxed slabs, with the film still strained.", "shortest_distance_across_A": "The shortest distance between an atom of the substrate and one of the film.", "interface_dipole_eV": "How far joining raises the film's levels against the substrate's, from where a common vacuum level puts them."}, "search": ["the learned potential PET-MAD, with D3's dispersion, relaxed 32 placings, and has a work of separation of 0.32 J/m² for this one", "Bi₂Te₃ ends, before relaxing and in one cell of its face, in Te, Bi at 1.7 Å", "YTaO₄ ends, before relaxing and in one cell of its face, in O, O at 0.5 Å, YTa at 1.3 Å, O at 2.1 Å (the cut goes through a plane of O₂, and leaves it partly filled, with O)"], "other_endings": [], "bonding": "shortest distance across 3.16 Å (O–Te, the film's atom first); contacts within 1.17 times their covalent radii and 0.7 Å of both atoms' shortest: Y–Te 1.2 per nm² at 3.80 Å", "structure": {"cell_A": [[0.0, 7.609, 0.0], [-10.983, -3.805, 0.0], [0.0, 0.0, 64.0]], "symbols": "Te Bi Te Bi Te Te Bi Te Bi Te Te Bi Te Bi Te Te Bi Te Bi Te Te Bi Te Bi Te Te Bi Te Bi Te Te Bi Te Bi Te Te Bi Te Bi Te Te Bi Te Bi Te Te Bi Te Bi Te Te Bi Te Bi Te Te Bi Te Bi Te Te Bi Te Bi Te Te Bi Te Bi Te Te Bi Te Bi Te O O Y Ta O O O O Y Ta O O O O Y Ta O O O O Y Ta O O O O Y Ta O O O O Y Ta O O O O Y Ta O O O O Y Ta O O O O Y Ta O O O O Y Ta O O O O Y Ta O O O O Y Ta O O O O Y Ta O O O O Y Ta O O O O Y Ta O O O O Y Ta O O O O Y Ta O O O O Y Ta O O O O Y Ta O O O O Y Ta O O O O Y Ta O O", "substrate_atoms": 75, "positions_from_the_learned_potential_A": [[-8.78, 0.0, 7.61], [-6.58, 1.27, 9.31], [-8.78, 2.54, 11.38], [-8.79, 0.0, 13.41], [-6.59, 1.27, 15.13], [-8.79, 2.54, 18.14], [-6.59, 3.8, 19.86], [-6.59, 1.27, 21.9], [-8.79, 2.54, 23.94], [-6.59, 3.8, 25.66], [-6.59, 1.27, 28.67], [-8.79, 2.54, 30.39], [-8.78, 0.01, 32.38], [-6.59, 1.25, 34.48], [-8.85, 2.61, 36.18], [-4.39, 0.0, 7.61], [-2.19, 1.27, 9.31], [-4.39, 2.54, 11.38], [-4.39, 0.0, 13.41], [-2.2, 1.27, 15.13], [-4.39, 2.54, 18.14], [-2.2, 3.8, 19.86], [-2.2, 1.27, 21.9], [-4.39, 2.54, 23.94], [-2.2, 3.8, 25.66], [-2.2, 1.27, 28.67], [-4.39, 2.54, 30.39], [-4.42, -0.0, 32.46], [-2.2, 1.22, 34.5], [-4.42, 2.47, 36.18], [-6.58, 3.81, 7.61], [-4.39, 5.08, 9.31], [-6.59, -1.26, 11.38], [-6.59, 3.8, 13.41], [-4.39, 5.07, 15.13], [-6.59, -1.27, 18.14], [-4.39, -0.0, 19.86], [-4.39, 5.07, 21.9], [-6.59, -1.27, 23.94], [-4.39, -0.0, 25.66], [-4.39, 5.07, 28.67], [-6.59, -1.27, 30.39], [-6.59, 3.81, 32.4], [-4.41, 5.03, 34.53], [-6.54, -1.23, 36.2], [-10.98, -3.8, 7.61], [-8.78, -2.53, 9.31], [-10.98, -1.26, 11.38], [-10.98, -3.8, 13.41], [-8.79, -2.54, 15.13], [-10.98, -1.27, 18.14], [-8.79, -0.0, 19.86], [-8.79, -2.54, 21.9], [-10.98, -1.27, 23.94], [-8.79, -0.0, 25.66], [-8.79, -2.54, 28.67], [-0.0, 2.54, 30.39], [-10.96, -3.77, 32.43], [-8.81, -2.54, 34.45], [-10.97, -1.26, 36.12], [-2.19, 3.81, 7.61], [-10.98, 1.27, 9.31], [-2.19, 6.34, 11.38], [-2.2, 3.8, 13.41], [-0.0, 5.07, 15.13], [-2.2, 6.34, 18.14], [-0.0, 7.61, 19.86], [-0.0, 5.07, 21.9], [-2.2, 6.34, 23.94], [-0.0, 7.61, 25.66], [-10.98, 1.27, 28.67], [-2.2, 6.34, 30.39], [-2.2, 3.76, 32.45], [-10.98, 1.26, 34.48], [-2.18, 6.23, 36.19], [-2.95, 3.2, 56.39], [-6.83, 3.88, 56.23], [-3.2, 5.46, 55.32], [-6.8, -2.1, 55.36], [-4.86, 1.91, 54.59], [-5.2, 5.24, 54.26], [-2.93, 3.62, 53.79], [-3.42, -0.59, 53.55], [-4.95, 3.34, 52.71], [-5.09, -0.56, 52.67], [-1.37, 4.94, 51.89], [-4.68, 5.46, 51.52], [-3.08, 3.0, 51.25], [-6.35, 3.52, 50.87], [-2.81, 5.1, 50.07], [-6.33, 5.24, 50.09], [-8.0, -2.34, 49.26], [-4.91, 4.81, 48.82], [-6.1, -0.62, 48.71], [-3.0, 6.52, 48.26], [-4.53, 2.89, 47.45], [-4.67, -1.06, 47.43], [-4.66, 0.66, 46.66], [-4.24, 5.02, 46.21], [-6.33, -1.28, 46.06], [-5.91, 3.08, 45.62], [-2.38, 4.65, 44.82], [-5.9, 4.79, 44.85], [-7.57, 4.83, 44.01], [-4.44, 4.38, 43.63], [-5.69, -1.07, 43.37], [-2.55, 6.09, 43.0], [-4.09, 2.43, 42.18], [-4.21, 6.11, 42.17], [-4.11, 0.21, 41.34], [-3.9, 4.5, 41.12], [-5.9, -1.6, 40.62], [-5.47, 2.49, 40.25], [-2.06, 4.29, 39.57], [-5.66, 4.29, 39.64], [-7.24, 4.27, 38.68], [-4.21, 4.52, 38.54], [-10.27, 3.2, 56.39], [-3.17, 0.08, 56.23], [-10.52, -2.15, 55.32], [-3.14, 1.71, 55.36], [-1.2, 5.71, 54.59], [-1.54, 1.44, 54.26], [-10.25, 3.62, 53.79], [-10.74, -0.59, 53.55], [-1.29, 7.15, 52.71], [-1.43, 3.24, 52.67], [-8.69, -2.67, 51.89], [-1.02, 1.65, 51.52], [-10.4, 3.0, 51.25], [-2.68, -0.28, 50.87], [-10.13, -2.51, 50.07], [-2.67, 1.44, 50.09], [-4.34, 1.47, 49.26], [-1.24, 1.0, 48.82], [-2.44, 3.18, 48.71], [-10.32, -1.09, 48.26], [-0.87, 6.69, 47.45], [-1.01, 2.75, 47.43], [-1.0, 4.46, 46.66], [-0.58, 1.22, 46.21], [-2.67, 2.52, 46.06], [-2.25, -0.73, 45.62], [-9.7, -2.96, 44.82], [-2.24, 0.99, 44.85], [-3.91, 1.02, 44.01], [-0.78, 0.58, 43.63], [-2.03, 2.73, 43.36], [-9.86, -1.52, 42.98], [-0.43, 6.24, 42.2], [-0.55, 2.3, 42.16], [-0.45, 4.02, 41.34], [-0.24, 0.69, 41.11], [-2.23, 2.22, 40.59], [-1.84, 6.31, 40.31], [-9.37, 4.23, 39.55], [-2.0, 0.48, 39.64], [-3.58, 0.46, 38.68], [-0.55, 0.61, 38.53], [-6.61, -0.6, 56.39], [-10.5, 0.08, 56.23], [-6.86, 1.65, 55.32], [-10.46, 1.71, 55.36], [-8.52, -1.9, 54.59], [-8.86, 1.44, 54.26], [-6.59, -0.19, 53.79], [-7.08, 3.21, 53.55], [-8.62, -0.46, 52.71], [-8.75, 3.24, 52.67], [-5.03, 1.14, 51.89], [-8.35, 1.65, 51.52], [-6.74, -0.8, 51.25], [-10.01, -0.28, 50.87], [-6.47, 1.29, 50.07], [-9.99, 1.44, 50.09], [-0.68, 5.27, 49.26], [-8.57, 1.0, 48.82], [-9.76, 3.18, 48.71], [-6.66, 2.71, 48.26], [-8.19, -0.92, 47.45], [-8.33, 2.75, 47.43], [-8.32, 4.46, 46.66], [-7.9, 1.22, 46.21], [-9.99, 2.52, 46.06], [-9.58, -0.73, 45.62], [-6.04, 0.85, 44.82], [-9.56, 0.99, 44.85], [-0.25, 4.83, 44.01], [-8.1, 0.58, 43.63], [-9.35, 2.74, 43.37], [-6.2, 2.28, 42.98], [-7.75, -1.38, 42.18], [-7.87, 2.3, 42.16], [-7.77, 4.01, 41.34], [-7.57, 0.69, 41.11], [-9.56, 2.21, 40.63], [-9.16, -1.32, 40.26], [-5.72, 0.44, 39.54], [-9.33, 0.48, 39.65], [-10.92, 0.52, 38.7], [-7.89, 0.65, 38.53]], "relaxed_positions_A": [[-8.78, 0.0, 7.61], [-6.58, 1.27, 9.31], [-8.78, 2.54, 11.38], [-8.79, 0.0, 13.41], [-6.59, 1.27, 15.13], [-8.79, 2.54, 18.14], [-6.59, 3.8, 19.86], [-6.59, 1.27, 21.9], [-8.79, 2.54, 23.94], [-6.59, 3.8, 25.66], [-6.59, 1.27, 28.67], [-8.79, 2.54, 30.39], [-8.78, 0.0, 32.39], [-6.58, 1.23, 34.46], [-8.84, 2.58, 36.18], [-4.39, 0.0, 7.61], [-2.19, 1.27, 9.31], [-4.39, 2.54, 11.38], [-4.39, 0.0, 13.41], [-2.2, 1.27, 15.13], [-4.39, 2.54, 18.14], [-2.2, 3.8, 19.86], [-2.2, 1.27, 21.9], [-4.39, 2.54, 23.94], [-2.2, 3.8, 25.66], [-2.2, 1.27, 28.67], [-4.39, 2.54, 30.39], [-4.41, -0.01, 32.45], [-2.19, 1.22, 34.45], [-4.4, 2.46, 36.16], [-6.58, 3.81, 7.61], [-4.39, 5.08, 9.31], [-6.59, -1.26, 11.38], [-6.59, 3.8, 13.41], [-4.39, 5.07, 15.13], [-6.59, -1.27, 18.14], [-4.39, 0.0, 19.86], [-4.39, 5.07, 21.9], [-6.59, -1.27, 23.94], [-4.39, 0.0, 25.66], [-4.39, 5.07, 28.67], [-6.59, -1.27, 30.39], [-6.59, 3.8, 32.42], [-4.4, 5.03, 34.51], [-6.54, -1.25, 36.19], [-10.98, -3.8, 7.61], [-8.78, -2.53, 9.31], [-10.98, -1.26, 11.38], [-10.98, -3.8, 13.41], [-8.79, -2.54, 15.13], [-10.98, -1.27, 18.14], [-8.79, 0.0, 19.86], [-8.79, -2.54, 21.9], [-10.98, -1.27, 23.94], [-8.79, 0.0, 25.66], [-8.79, -2.54, 28.67], [0.0, 2.54, 30.39], [-10.97, -3.79, 32.43], [-8.8, -2.56, 34.43], [-10.98, -1.28, 36.12], [-2.19, 3.81, 7.61], [-10.98, 1.27, 9.31], [-2.19, 6.34, 11.38], [-2.2, 3.8, 13.41], [0.0, 5.07, 15.13], [-2.2, 6.34, 18.14], [0.0, 7.61, 19.86], [0.0, 5.07, 21.9], [-2.2, 6.34, 23.94], [0.0, 7.61, 25.66], [-10.98, 1.27, 28.67], [-2.2, 6.34, 30.39], [-2.2, 3.77, 32.44], [-10.98, 1.24, 34.48], [-2.18, 6.24, 36.18], [-2.96, 3.22, 56.42], [-6.85, 3.9, 56.25], [-3.21, 5.47, 55.34], [-6.82, -2.08, 55.38], [-4.87, 1.92, 54.61], [-5.21, 5.26, 54.29], [-2.94, 3.63, 53.81], [-3.43, -0.58, 53.57], [-4.97, 3.36, 52.74], [-5.1, -0.55, 52.7], [-1.39, 4.95, 51.92], [-4.7, 5.47, 51.54], [-3.09, 3.02, 51.27], [-6.36, 3.54, 50.89], [-2.82, 5.11, 50.09], [-6.35, 5.25, 50.12], [-8.02, -2.32, 49.28], [-4.92, 4.82, 48.84], [-6.11, -0.61, 48.73], [-3.02, 6.53, 48.29], [-4.55, 2.9, 47.48], [-4.68, -1.04, 47.45], [-4.67, 0.67, 46.68], [-4.26, 5.04, 46.23], [-6.35, -1.27, 46.09], [-5.93, 3.09, 45.64], [-2.39, 4.66, 44.85], [-5.91, 4.81, 44.87], [-7.58, 4.84, 44.04], [-4.46, 4.38, 43.66], [-5.69, -1.06, 43.41], [-2.56, 6.1, 43.03], [-4.09, 2.43, 42.2], [-4.22, 6.11, 42.19], [-4.11, 0.21, 41.37], [-3.9, 4.49, 41.16], [-5.9, -1.6, 40.66], [-5.47, 2.49, 40.29], [-2.06, 4.29, 39.57], [-5.65, 4.29, 39.67], [-7.23, 4.28, 38.73], [-4.2, 4.52, 38.58], [-10.29, 3.22, 56.42], [-3.19, 0.09, 56.25], [-10.53, -2.14, 55.34], [-3.16, 1.72, 55.38], [-1.21, 5.73, 54.61], [-1.55, 1.45, 54.29], [-10.26, 3.63, 53.81], [-10.75, -0.58, 53.57], [-1.31, 7.16, 52.74], [-1.44, 3.26, 52.7], [-8.71, -2.65, 51.92], [-1.04, 1.67, 51.54], [-10.42, 3.02, 51.27], [-2.7, -0.27, 50.89], [-10.15, -2.5, 50.09], [-2.68, 1.45, 50.12], [-4.36, 1.48, 49.28], [-1.26, 1.01, 48.84], [-2.45, 3.2, 48.73], [-10.34, -1.08, 48.29], [-0.89, 6.71, 47.48], [-1.02, 2.76, 47.45], [-1.01, 4.48, 46.68], [-0.59, 1.23, 46.23], [-2.68, 2.53, 46.09], [-2.27, -0.72, 45.64], [-9.72, -2.95, 44.85], [-2.25, 1.0, 44.87], [-3.92, 1.04, 44.04], [-0.79, 0.58, 43.66], [-2.03, 2.74, 43.4], [-9.88, -1.52, 43.01], [-0.43, 6.24, 42.22], [-0.56, 2.31, 42.18], [-0.44, 4.02, 41.38], [-0.24, 0.69, 41.15], [-2.22, 2.21, 40.64], [-1.84, 6.3, 40.35], [-9.37, 4.24, 39.56], [-1.99, 0.48, 39.67], [-3.58, 0.47, 38.73], [-0.54, 0.6, 38.57], [-6.62, -0.59, 56.42], [-10.51, 0.09, 56.25], [-6.87, 1.67, 55.34], [-10.48, 1.72, 55.38], [-8.54, -1.88, 54.61], [-8.87, 1.45, 54.29], [-6.6, -0.17, 53.81], [-7.09, 3.22, 53.57], [-8.63, -0.45, 52.74], [-8.76, 3.26, 52.7], [-5.05, 1.15, 51.92], [-8.36, 1.67, 51.54], [-6.75, -0.79, 51.27], [-10.02, -0.27, 50.89], [-6.49, 1.31, 50.09], [-10.01, 1.45, 50.12], [-0.69, 5.29, 49.28], [-8.58, 1.01, 48.84], [-9.77, 3.2, 48.73], [-6.68, 2.73, 48.29], [-8.21, -0.9, 47.48], [-8.35, 2.76, 47.45], [-8.33, 4.48, 46.68], [-7.92, 1.23, 46.23], [-10.01, 2.53, 46.09], [-9.59, -0.72, 45.64], [-6.05, 0.86, 44.85], [-9.58, 1.0, 44.87], [-0.26, 4.84, 44.04], [-8.12, 0.58, 43.66], [-9.35, 2.74, 43.41], [-6.21, 2.28, 43.01], [-7.75, -1.38, 42.2], [-7.89, 2.3, 42.19], [-7.76, 4.01, 41.37], [-7.56, 0.68, 41.15], [-9.55, 2.21, 40.67], [-9.16, -1.32, 40.3], [-5.72, 0.45, 39.55], [-9.31, 0.48, 39.68], [-10.91, 0.54, 38.74], [-7.87, 0.66, 38.57]], "largest_force_eV_per_A": 0.061}, "notes_on_the_results": {"warnings": ["Spin–orbit coupling may close or invert Bi₂Te₃'s gap, so its edges may be out by a few tenths of an eV.", "YTaO₄'s bare levels, and so the dipole, are those of its partly filled plane, and may be far from a real surface's. So may the line-up, where the crystals hardly bond.", "The comparison with measurements had no search of the whole zone, and took every spin–orbit shift from r²SCAN, so it doesn't test how the edges of Bi₂Te₃ are found here."]}, "run_times": ["structure search with the learned potential PET-MAD and D3 (201 atoms): 544 s on 16 vCPUs (AMD EPYC).", "r²SCAN+rVV10 potentials and edges of a bulk crystal in our DFT code, 2 runs (5 to 12 atoms): 4 to 7 s each on 16 vCPUs (AMD EPYC).", "HSE06 band edges of a bulk crystal in our DFT code, 2 runs (5 to 12 atoms): 10 to 12 s each on 16 vCPUs (AMD EPYC).", "r²SCAN+rVV10 relaxation of a slab in our DFT code, 3 runs (75 to 201 atoms): 70 to 1,107 s each on 16 vCPUs (AMD EPYC, Intel Xeon).", "r²SCAN+rVV10 single point of a slab in our DFT code, 3 runs (75 to 201 atoms): 69 to 519 s each on 16 vCPUs (AMD EPYC, Intel Xeon).", "HSE06 band edges of Bi₂Te₃, at listed points and over the zone, in our DFT code (5 atoms): 14 s on 16 vCPUs (AMD EPYC).", "HSE06 band edges of Bi₂Te₃ over the zone, without and with spin–orbit coupling, each started from r²SCAN, in our DFT code (5 atoms): 174 s on 16 vCPUs (Intel Xeon).", "HSE06 band edges of YTaO₄, at listed points and over the zone, in our DFT code (12 atoms): 19 s on 16 vCPUs (Intel Xeon)."]}